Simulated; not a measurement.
{"formula": "Hf3Cu6Ga5", "space_group": "Immm", "property": "orbital make-up of the electronic states", "method": {"name": "r²SCAN, with Löwdin's projections of the states", "program": "our DFT code", "known_error": "In our tests on 61 crystals, our DFT code and VASP agreed within 0.05 eV on a centre and 1 point on a share nine times in ten, but another choice of orbitals often changes a share by 10 to 60% of itself, and typically moves a centre by 0.1 eV, or by 0.3 for an early metal's d and 0.7 for a metal's p."}, "notes": ["Our DFT code projects the states on free atoms' orbitals, made orthogonal by Löwdin's method, and our own script averages over energy, so counts and shares are approximate.", "A shell's centre is the mean energy of the middle 80% of its filled states, over all its element's atoms, and its marks are the means around their 10% and 90% points. Its count includes its share of the bonds, so a formally empty shell has one too.", "Energies are from the Fermi level, and states are counted down to −12 eV, or −17 for Hf 5d, Ga 4s and Ga 4p. A shell may have gaps between its marks, so its centre is a mean and needn't be a level. Weight in a distant band can pull a mark far out, and the centre too.", "Densities of states are of both spins, and are converged to about 5%, except beside narrow peaks and in dips. Those at the Fermi level are averaged over about 0.1 eV, so beside a steep edge they take in its tail.", "The rest of the states lies in shells that aren't named, such as most elements' outer s, or in no orbital, as between the atoms. Most metals' empty p shells aren't projected on, so their neighbours' counts and shares take in part of that weight.", "These states are calculated without spin–orbit coupling, which would split Hf 5d."], "values": {"filled_shells": {"Hf 5d": {"electrons_per_atom": 3.1, "centre_eV": -2.46, "lower_mark_eV": -6.7, "upper_mark_eV": -0.4}, "Cu 3d": {"electrons_per_atom": 9.7, "centre_eV": -3.57, "lower_mark_eV": -4.6, "upper_mark_eV": -2.4}, "Ga 4s": {"electrons_per_atom": 1.1, "centre_eV": -7.3, "lower_mark_eV": -9.7, "upper_mark_eV": -2.3}, "Ga 4p": {"electrons_per_atom": 2.7, "centre_eV": -3.35, "lower_mark_eV": -7.2, "upper_mark_eV": -0.7}}, "states_at_the_fermi_level_per_eV_per_atom": 0.36, "mean_states_per_eV_per_atom_in_ranges_from_the_fermi_level": {"−1.5 to 0 eV": 0.5, "−0.3 to 0 eV": 0.36, "0 to 0.3 eV": 0.36, "0 to 1.5 eV": 0.32}, "shares_at_the_fermi_level_percent": {"Hf 5d": 45, "Ga 4p": 29, "Cu 3d": 14, "Ga 4s": 3, "the rest": 9}, "states_at_the_fermi_level_per_eV_per_atom_of_its_element": {"Hf 5d": 0.75, "Cu 3d": 0.12, "Ga 4s": 0.026, "Ga 4p": 0.29}}, "structure": {"cell": {"a": 4.048, "b": 8.746, "c": 11.663}, "sites": [["Hf", "2a", 0, 0, 0], ["Hf", "4i", 0, 0, 0.2969], ["Cu", "4h", 0, 0.1743, 0.5], ["Cu", "8l", 0, 0.28, 0.135], ["Ga", "2d", 0.5, 0, 0.5], ["Ga", "8l", 0, 0.3583, 0.3424]], "relaxed_in": "r²SCAN", "starting_structure": "a guess, made by putting other elements into another crystal's structure, and relaxing or resizing it with learned potentials"}, "ground_state": {"method": "r²SCAN", "program": "our DFT code", "energy_above_hull_meV_per_atom": 13, "magnetic_order": "none"}, "notes_on_the_results": {"notes": ["Within 1.5 eV of the Fermi level the density of states, per eV and atom and averaged over about 0.1 eV, is highest (0.58) at −0.80 eV. Within 1.5 eV of the Fermi level it is lowest (0.24) at +1.00 eV."]}, "run_times": {"this_property": ["Our DFT code, r²SCAN single point with density of states (14 atoms, 10×10×10 k-mesh, 18×18×18 k-mesh for the density of states): 5.0 min on 16 vCPUs (Intel Xeon)."]}}